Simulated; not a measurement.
{"material": "amorphous Si₈₃Ta₉Y₈ oxide", "family": "silicate, aluminate and oxynitride glasses", "design": {"Al": 0, "Mg": 0, "Sr": 0, "La": 0, "Y": 8, "Sc": 0, "Ta": 9, "Ti": 0, "nitrogen": 0}, "nominal_atomic_percent": {"Si": 27.62, "Ta": 3.0, "Y": 2.66, "O": 66.72}, "method": "One small cell of this glass, which a learned potential quenched from the melt. r²SCAN in the DFT code relaxed the atoms without spin, in a cell whose volume the potential had set, and HSE06 was run on the result. A gap lies between a cell's highest filled and lowest empty levels at Γ, so tail and defect states count. The formation energy is from the elements' crystals and O₂ and N₂ molecules, with no correction. The quench is many orders of magnitude faster than any real melt's, and the glass has no hydrogen or pores, so a deposited film may be denser or lighter. This composition may crystallise or unmix when it is really melted.", "check_against_measurements": "None of these values has been checked against measurements.", "atoms_in_the_cell": {"O": 52, "Si": 22, "Ta": 2, "Y": 2}, "shows_crystalline_order": false, "formation_energy_ev_per_atom": -2.975, "r2scan_gap_ev": 4.678, "hse06_gap_ev": 5.849, "relaxation": {"converged": true, "steps": 8, "energy_change_ev": -0.13, "largest_force_left_ev_per_angstrom": 0.04}, "structure_from_the_learned_potential": {"cubic_cell_side_angstrom": 10.615, "positions_angstrom": {"O": [[7.128, 10.553, 4.184], [9.975, 0.357, 7.785], [7.196, 1.517, 10.132], [5.48, 2.141, 1.499], [3.785, 6.192, 5.533], [8.212, 7.177, 5.647], [4.216, 5.841, 10.4], [5.182, 10.599, 6.093], [10.064, 1.497, 5.357], [7.917, 3.062, 1.69], [9.011, 10.288, 10.088], [4.602, 8.155, 3.854], [7.428, 10.461, 1.575], [0.361, 4.437, 8.596], [1.73, 6.848, 10.07], [6.242, 9.649, 10.099], [0.403, 9.786, 4.257], [7.538, 7.445, 8.222], [1.268, 1.45, 3.333], [2.873, 0.031, 7.629], [8.641, 4.784, 4.35], [10.417, 6.788, 4.231], [4.524, 8.732, 1.421], [6.862, 6.206, 10.543], [7.191, 1.649, 6.194], [9.494, 6.729, 9.943], [0.265, 8.808, 9.206], [7.517, 9.563, 6.598], [5.925, 3.228, 3.936], [9.298, 0.846, 3.095], [1.08, 0.619, 9.76], [2.159, 8.299, 2.849], [2.417, 2.999, 9.346], [1.063, 2.286, 7.236], [3.374, 6.419, 8.022], [5.201, 4.556, 7.226], [0.117, 7.967, 1.216], [3.514, 10.553, 2.937], [9.169, 2.941, 7.375], [3.523, 2.645, 3.078], [2.959, 0.94, 5.214], [5.714, 7.725, 6.274], [9.912, 5.443, 6.516], [6.172, 3.81, 10.231], [8.249, 4.937, 8.597], [3.281, 8.848, 5.887], [8.959, 8.854, 3.008], [2.555, 4.287, 6.948], [3.815, 0.124, 10.522], [3.981, 8.324, 9.573], [5.16, 4.689, 1.829], [4.645, 1.797, 8.518]], "Si": [[2.872, 1.262, 3.62], [3.585, 10.419, 6.2], [9.59, 4.492, 7.765], [6.785, 2.638, 0.661], [7.254, 7.957, 6.695], [3.827, 5.312, 6.924], [8.169, 10.238, 2.968], [8.008, 6.395, 9.37], [7.502, 10.568, 10.579], [4.692, 9.37, 10.567], [1.645, 3.578, 8.056], [6.761, 0.156, 5.792], [4.995, 3.23, 2.646], [0.033, 0.721, 4.039], [0.263, 7.564, 10.248], [5.59, 5.207, 0.321], [3.284, 6.87, 9.545], [4.35, 7.705, 5.394], [3.665, 8.937, 2.775], [10.203, 1.714, 6.97], [10.433, 10.37, 9.25], [9.244, 6.027, 5.137]], "Ta": [[3.014, 1.142, 9.158], [0.218, 8.227, 3.112]], "Y": [[7.966, 2.847, 3.911], [6.34, 2.914, 7.918]]}}, "structure_relaxed_by_dft": {"cubic_cell_side_angstrom": 10.615, "positions_angstrom": {"O": [[7.128, 10.543, 4.205], [9.926, 0.369, 7.817], [7.145, 1.492, 10.12], [5.434, 2.131, 1.473], [3.784, 6.185, 5.512], [8.203, 7.208, 5.632], [4.207, 5.834, 10.364], [5.169, 10.584, 6.066], [10.192, 1.467, 5.407], [7.871, 3.067, 1.631], [8.999, 10.287, 10.136], [4.623, 8.145, 3.851], [7.427, 10.53, 1.617], [0.4, 4.451, 8.598], [1.722, 6.857, 10.05], [6.25, 9.615, 10.156], [0.45, 9.793, 4.204], [7.536, 7.416, 8.218], [1.276, 1.485, 3.317], [2.868, 10.593, 7.646], [8.653, 4.822, 4.379], [10.42, 6.807, 4.229], [4.483, 8.734, 1.42], [6.851, 6.171, 10.513], [7.173, 1.646, 6.208], [9.488, 6.718, 9.94], [0.229, 8.806, 9.216], [7.504, 9.565, 6.626], [5.936, 3.231, 3.898], [9.298, 0.877, 3.164], [1.072, 0.597, 9.746], [2.167, 8.255, 2.877], [2.486, 3.015, 9.382], [1.13, 2.231, 7.374], [3.347, 6.438, 8.001], [5.196, 4.592, 7.226], [0.123, 7.936, 1.21], [3.488, 10.538, 2.966], [9.255, 2.973, 7.323], [3.532, 2.644, 3.112], [2.925, 0.931, 5.233], [5.707, 7.714, 6.278], [9.926, 5.511, 6.54], [6.12, 3.781, 10.186], [8.282, 4.916, 8.59], [3.279, 8.837, 5.869], [8.994, 8.885, 2.993], [2.568, 4.272, 6.948], [3.842, 0.156, 10.502], [3.973, 8.338, 9.564], [5.172, 4.674, 1.804], [4.598, 1.767, 8.412]], "Si": [[2.869, 1.265, 3.638], [3.571, 10.402, 6.201], [9.635, 4.51, 7.76], [6.731, 2.623, 0.628], [7.244, 7.958, 6.701], [3.811, 5.328, 6.91], [8.179, 10.261, 3.005], [8.009, 6.363, 9.362], [7.489, 10.572, 10.615], [4.676, 9.379, 10.572], [1.691, 3.587, 8.106], [6.753, 0.152, 5.805], [4.99, 3.217, 2.627], [0.066, 0.73, 4.05], [0.253, 7.557, 10.244], [5.568, 5.181, 0.293], [3.277, 6.877, 9.527], [4.351, 7.698, 5.388], [3.658, 8.925, 2.798], [10.264, 1.711, 7.004], [10.407, 10.368, 9.266], [9.25, 6.062, 5.157]], "Ta": [[2.991, 1.137, 9.134], [0.236, 8.224, 3.092]], "Y": [[7.975, 2.925, 3.822], [6.279, 2.911, 7.886]]}}, "run_times": ["a learned potential's quench at 7 K/ps in LAMMPS, 4 melts to a run, 4 runs (400 to 402 atoms): 4,145 to 4,841 s each on 4 vCPUs (AMD EPYC).", "a learned potential's quench of 6 small cells in LAMMPS (78 atoms): 269 s on 4 vCPUs (AMD EPYC).", "r²SCAN relaxation, 6 runs (78 to 81 atoms): 43 to 87 s each on 16 vCPUs (AMD EPYC, Intel Xeon).", "r²SCAN single point, 6 runs (78 to 81 atoms): 6 to 11 s each on 16 vCPUs (AMD EPYC, Intel Xeon).", "HSE06 single point, 6 runs (78 to 81 atoms): 15 to 29 s each on 16 vCPUs (AMD EPYC, Intel Xeon)."]}